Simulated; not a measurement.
{"formula": "AuZr2S4", "space_group": "Fd-3m", "property": "plasma frequency and Fermi velocity", "method": {"name": "r²SCAN", "program": "The DFT code and BoltzTraP2 26.3.1", "known_error": "In our tests on 28 metals, its plasma frequencies missed the measured ones by 13% in the median and were mostly too high, most of all in the magnets Fe and FeSn, at 1.7 and 2.6 times the measured."}, "notes": ["BoltzTraP2 interpolated the bands from 35 irreducible k-points. The sums over the Fermi surface are at 300 K, without spin–orbit coupling. The plasma frequency is Drude's, unscreened. All electrons are taken to have one mean free path λ, which isn't calculated. Correlations that make electrons heavier are left out."], "structure": {"origin_choice": 2, "cell": {"a": 10.67}, "sites": [["Au", "8a", 0.125, 0.125, 0.125], ["Zr", "16d", 0.5, 0.5, 0.5], ["S", "32e", 0.2576, 0.2576, 0.2576]], "relaxed_in": "r²SCAN", "starting_structure": "a guess, made by putting other elements into another crystal's structure, and relaxing or resizing it with learned potentials"}, "values": {"plasma_frequency_eV": 2.88, "rms_fermi_velocity_1e5_m_per_s": 3.79, "resistivity_times_mean_free_path_1e-16_ohm_m2": 23.6}, "ground_state": {"method": "r²SCAN", "program": "dft", "energy_above_hull_meV_per_atom": 136, "magnetic_order": "none"}, "notes_on_the_results": {"notes": ["On their own k-mesh, these sums have 0.48 states per eV and atom at the Fermi level."]}, "run_times": {"this_property": ["r²SCAN single point with band energies, 2 runs (14 atoms, 6×6×6 k-mesh): 20 s (bands at 16 k-points) and 27 s (bands at 35 k-points) on 4 vCPUs (Intel Xeon).", "r²SCAN single point with band energies (14 atoms, 6×6×6 k-mesh, bands at 320 k-points): 21 s on 16 vCPUs (Intel Xeon).", "BoltzTraP2, band interpolation and Boltzmann transport, 2 runs (14 atoms, 4 bands): 3 s (16 irreducible k-points) and 3 s (35 irreducible k-points) on 4 vCPUs (AMD EPYC).", "Together these used 9.1 vCPU-minutes."]}}